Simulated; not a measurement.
{"series": "On GaF₃(01-12) at its fivefold site, one Ga atom takes 2 of a neutral base", "what_changes": "the ligand", "about": "These values are gathered from the members' own records, and the series may have further members that aren't given here. A pair of members is compared in the methods that have both. The methods disagree on it if two put it in opposite orders, each by more than any stated margin, and it's otherwise too close to tell if one is within that margin. Signs are counted likewise. A percentage is null where the mean size is within the margin. Agreement between methods doesn't show that they're right.", "quantities": [{"quantity": "the energy to take up the last ligand, in eV", "methods_and_checks": ["A model of a step in thermal atomic layer etching. Materials and reagents are varied systematically, so this pair needn't be a known or workable etch. Each value is the energy of its equation's right side less the left, so a large positive one is a very unfavourable step. What isn't in square brackets is a gas. Each gas is the one written molecule, though some would condense or form dimers, as those of Al and Ga do strongly. Plane-wave PAW DFT, with no zero-point terms. Learned potentials proposed the structures, r²SCAN+rVV10 converged them, and any other method is a single point on those. RPBE has no dispersion term, so can put a state that dispersion binds, as it does a large adsorbed molecule, far too high. This sort of step hasn't been checked against measurements on surfaces. With two or more ligands on the atom, one search alone can miss a far lower form. "], "members": [{"member": "CH₃CN", "note": "One of its states wasn't found as a sound minimum, though it may have one."}, {"member": "CO", "note": "[Ga with 1 CO] + CO → [Ga with 2 CO]. In r²SCAN+rVV10 the last CO's uptake costs energy. Only forms that hold it on this Ga atom were counted, so that state may be a forced one, whose energy includes the cost of opening the site, or a lower form was missed. The bonds that tie the atom to the surface fall from 5 to 4. By a learned potential, the surface with 2 CO on its Ga atom is metastable by about 1.9 eV.", "r²SCAN+rVV10": 1.01, "HSE06-D3(BJ)": 1.29, "rev-vdW-DF2": 1.08, "ωB97M-V": 1.22}, {"member": "NH₃", "note": "[Ga with 1 NH₃] + NH₃ → [Ga with 2 NH₃]. By a learned potential, the surface with 2 NH₃ on its Ga atom is metastable by about 1.9 eV.", "r²SCAN+rVV10": -0.37, "HSE06-D3(BJ)": -0.23, "rev-vdW-DF2": -0.31, "RPBE": 0.33, "ωB97M-V": -0.29}, {"member": "NMe₃", "note": "[Ga with 1 NMe₃] + NMe₃ → [Ga with 2 NMe₃]. With 2 NMe₃, the Ga atom has moved 4.8 Å from its site, and is already partly removed. In r²SCAN+rVV10 the last NMe₃'s uptake costs energy. Only forms that hold it on this Ga atom were counted, so that state may be a forced one, whose energy includes the cost of opening the site, or a lower form was missed. The bonds that tie the atom to the surface fall from 5 to 2. NMe₃ is trimethylamine. By a learned potential, the surface with 2 NMe₃ on its Ga atom is metastable by about 2.6 eV.", "r²SCAN+rVV10": 0.69, "HSE06-D3(BJ)": 0.51, "rev-vdW-DF2": 0.28, "RPBE": 0.04, "ωB97M-V": 0.61}, {"member": "N₂H₄", "note": "[Ga with 1 N₂H₄] + N₂H₄ → [Ga with 2 N₂H₄]. With 2 N₂H₄, 1 of the surface's own F has gone to a new site, and that state's energy includes this, on which the methods can differ much. By a learned potential, the surface with 2 N₂H₄ on its Ga atom is metastable by about 2.5 eV.", "r²SCAN+rVV10": -1.71, "HSE06-D3(BJ)": -1.3, "rev-vdW-DF2": -1.41, "RPBE": 0.0, "ωB97M-V": -1.58}, {"member": "PEt₃", "note": "One of its states wasn't found as a sound minimum, though it may have one."}, {"member": "PMe₃", "note": "One of its states wasn't found as a sound minimum, though it may have one."}, {"member": "THF", "note": "One of its states wasn't found as a sound minimum, though it may have one."}, {"member": "py", "note": "[Ga with 1 py] + pyridine → [Ga with 2 py]. In r²SCAN+rVV10 the last py's uptake costs energy. Only forms that hold it on this Ga atom were counted, so that state may be a forced one, whose energy includes the cost of opening the site, or a lower form was missed. The bonds that tie the atom to the surface fall from 5 to 4. py is pyridine. By a learned potential, the surface with 2 py on its Ga atom is metastable by about 2.3 eV.", "r²SCAN+rVV10": 0.23, "HSE06-D3(BJ)": 0.22, "rev-vdW-DF2": 0.11, "RPBE": 0.68, "ωB97M-V": 0.21}]}, {"quantity": "the energy for the atom to leave with its ligands, in eV", "methods_and_checks": ["A model of a step in thermal atomic layer etching. Materials and reagents are varied systematically, so this pair needn't be a known or workable etch. Each value is the energy of its equation's right side less the left, so a large positive one is a very unfavourable step. What isn't in square brackets is a gas. Each gas is the one written molecule, though some would condense or form dimers, as those of Al and Ga do strongly. Plane-wave PAW DFT, with no zero-point terms. Learned potentials proposed the structures, r²SCAN+rVV10 converged them, and any other method is a single point on those. RPBE has no dispersion term, so can put a state that dispersion binds, as it does a large adsorbed molecule, far too high. This sort of step hasn't been checked against measurements on surfaces. With two or more ligands on the atom, one search alone can miss a far lower form. "], "members": [{"member": "CH₃CN", "note": "One of its states wasn't found as a sound minimum, though it may have one."}, {"member": "CO", "note": "[Ga with 2 CO] → [vacancy] + GaF₃(CO)₂. In r²SCAN+rVV10 the last CO's uptake costs energy. Only forms that hold it on this Ga atom were counted, so that state may be a forced one, whose energy includes the cost of opening the site, or a lower form was missed. The bonds that tie the atom to the surface fall from 5 to 4. By a learned potential, the surface with 2 CO on its Ga atom is metastable by about 1.9 eV. In r²SCAN+rVV10 the vacancy can heal by 1.1 eV.", "r²SCAN+rVV10": 3.73, "HSE06-D3(BJ)": 2.9, "rev-vdW-DF2": 2.69, "ωB97M-V": 3.35}, {"member": "NH₃", "note": "[Ga with 2 NH₃] → [vacancy] + GaF₃(NH₃)₂. By a learned potential, the surface with 2 NH₃ on its Ga atom is metastable by about 1.9 eV. In r²SCAN+rVV10 the vacancy can heal by 1.1 eV.", "r²SCAN+rVV10": 4.92, "HSE06-D3(BJ)": 4.3, "rev-vdW-DF2": 3.92, "RPBE": 1.69, "ωB97M-V": 4.68}, {"member": "NMe₃", "note": "[Ga with 2 NMe₃] → [vacancy] + GaF₃(NMe₃)₂. With 2 NMe₃, the Ga atom has moved 4.8 Å from its site, and is already partly removed. In r²SCAN+rVV10 the last NMe₃'s uptake costs energy. Only forms that hold it on this Ga atom were counted, so that state may be a forced one, whose energy includes the cost of opening the site, or a lower form was missed. The bonds that tie the atom to the surface fall from 5 to 2. By a learned potential, the surface with 2 NMe₃ on its Ga atom is metastable by about 2.6 eV. In r²SCAN+rVV10 the vacancy can heal by 1.1 eV.", "r²SCAN+rVV10": 2.97, "HSE06-D3(BJ)": 2.74, "rev-vdW-DF2": 2.48, "RPBE": 0.99, "ωB97M-V": 2.94}, {"member": "N₂H₄", "note": "[Ga with 2 N₂H₄] → [vacancy] + GaF₃(N₂H₄)₂. With 2 N₂H₄, 1 of the surface's own F has gone to a new site, and that state's energy includes this, on which the methods can differ much. By a learned potential, the surface with 2 N₂H₄ on its Ga atom is metastable by about 2.5 eV. In r²SCAN+rVV10 the vacancy can heal by 1.1 eV.", "r²SCAN+rVV10": 6.15, "HSE06-D3(BJ)": 5.33, "rev-vdW-DF2": 4.97, "RPBE": 1.95, "ωB97M-V": 5.9}, {"member": "PEt₃", "note": "One of its states wasn't found as a sound minimum, though it may have one."}, {"member": "PMe₃", "note": "One of its states wasn't found as a sound minimum, though it may have one."}, {"member": "THF", "note": "One of its states wasn't found as a sound minimum, though it may have one."}, {"member": "py", "note": "[Ga with 2 py] → [vacancy] + GaF₃(py)₂. In r²SCAN+rVV10 the last py's uptake costs energy. Only forms that hold it on this Ga atom were counted, so that state may be a forced one, whose energy includes the cost of opening the site, or a lower form was missed. The bonds that tie the atom to the surface fall from 5 to 4. By a learned potential, the surface with 2 py on its Ga atom is metastable by about 2.3 eV. In r²SCAN+rVV10 the vacancy can heal by 1.1 eV.", "r²SCAN+rVV10": 4.02, "HSE06-D3(BJ)": 3.56, "rev-vdW-DF2": 3.19, "RPBE": 0.9, "ωB97M-V": 3.92}]}, {"quantity": "the energy of the whole removal from this site, in eV", "methods_and_checks": ["A model of a step in thermal atomic layer etching. Materials and reagents are varied systematically, so this pair needn't be a known or workable etch. Each value is the energy of its equation's right side less the left, so a large positive one is a very unfavourable step. What isn't in square brackets is a gas. Each gas is the one written molecule, though some would condense or form dimers, as those of Al and Ga do strongly. Plane-wave PAW DFT, with no zero-point terms. Learned potentials proposed the structures, r²SCAN+rVV10 converged them, and any other method is a single point on those. RPBE has no dispersion term, so can put a state that dispersion binds, as it does a large adsorbed molecule, far too high. This sort of step hasn't been checked against measurements on surfaces. With two or more ligands on the atom, one search alone can miss a far lower form. "], "members": [{"member": "CH₃CN", "note": "[surface] + 2 CH₃CN → [vacancy] + GaF₃(CH₃CN)₂. In r²SCAN+rVV10 the vacancy can heal by 1.1 eV.", "r²SCAN+rVV10": 3.03, "HSE06-D3(BJ)": 2.65, "rev-vdW-DF2": 2.3, "RPBE": 1.27, "ωB97M-V": 2.94}, {"member": "CO", "note": "[surface] + 2 CO → [vacancy] + GaF₃(CO)₂. In r²SCAN+rVV10 the vacancy can heal by 1.1 eV.", "r²SCAN+rVV10": 3.75, "HSE06-D3(BJ)": 3.35, "rev-vdW-DF2": 2.94, "RPBE": 1.8, "ωB97M-V": 3.71}, {"member": "NH₃", "note": "[surface] + 2 NH₃ → [vacancy] + GaF₃(NH₃)₂. In r²SCAN+rVV10 the vacancy can heal by 1.1 eV.", "r²SCAN+rVV10": 2.01, "HSE06-D3(BJ)": 1.66, "rev-vdW-DF2": 1.31, "ωB97M-V": 1.94}, {"member": "NMe₃", "note": "[surface] + 2 NMe₃ → [vacancy] + GaF₃(NMe₃)₂. In r²SCAN+rVV10 the vacancy can heal by 1.1 eV.", "r²SCAN+rVV10": 1.56, "HSE06-D3(BJ)": 1.38, "rev-vdW-DF2": 0.97, "RPBE": 0.51, "ωB97M-V": 1.48}, {"member": "N₂H₄", "note": "[surface] + 2 N₂H₄ → [vacancy] + GaF₃(N₂H₄)₂. In r²SCAN+rVV10 the vacancy can heal by 1.1 eV.", "r²SCAN+rVV10": 1.8, "HSE06-D3(BJ)": 1.59, "rev-vdW-DF2": 1.17, "ωB97M-V": 1.81}, {"member": "PEt₃", "note": "[surface] + 2 PEt₃ → [vacancy] + GaF₃(PEt₃)₂. In r²SCAN+rVV10 the vacancy can heal by 1.1 eV.", "r²SCAN+rVV10": 1.93, "HSE06-D3(BJ)": 1.57, "rev-vdW-DF2": 1.25, "RPBE": 0.6, "ωB97M-V": 1.97}, {"member": "PMe₃", "note": "[surface] + 2 PMe₃ → [vacancy] + GaF₃(PMe₃)₂. In r²SCAN+rVV10 the vacancy can heal by 1.1 eV.", "r²SCAN+rVV10": 2.12, "HSE06-D3(BJ)": 1.73, "rev-vdW-DF2": 1.41, "RPBE": 0.55, "ωB97M-V": 2.17}, {"member": "THF", "note": "[surface] + 2 THF → [vacancy] + GaF₃(THF)₂. In r²SCAN+rVV10 the vacancy can heal by 1.1 eV.", "r²SCAN+rVV10": 2.36, "HSE06-D3(BJ)": 2.17, "rev-vdW-DF2": 1.74, "RPBE": 1.17, "ωB97M-V": 2.26}, {"member": "py", "note": "[surface] + 2 pyridine → [vacancy] + GaF₃(py)₂. In r²SCAN+rVV10 the vacancy can heal by 1.1 eV.", "r²SCAN+rVV10": 1.96, "HSE06-D3(BJ)": 1.65, "rev-vdW-DF2": 1.28, "RPBE": 0.55, "ωB97M-V": 1.88}]}, {"quantity": "the energy of the whole removal from the bulk crystal, in eV", "methods_and_checks": ["A model of a step in thermal atomic layer etching. Materials and reagents are varied systematically, so this pair needn't be a known or workable etch. Each value is the energy of its equation's right side less the left, so a large positive one is a very unfavourable step. What isn't in square brackets is a gas. Each gas is the one written molecule, though some would condense or form dimers, as those of Al and Ga do strongly. Plane-wave PAW DFT, with no zero-point terms. Learned potentials proposed the structures, r²SCAN+rVV10 converged them, and any other method is a single point on those. RPBE has no dispersion term, so can put a state that dispersion binds, as it does a large adsorbed molecule, far too high. This sort of step hasn't been checked against measurements on surfaces. With two or more ligands on the atom, one search alone can miss a far lower form. "], "members": [{"member": "CH₃CN", "note": "[Ga's share of the crystal] + 2 CH₃CN → GaF₃(CH₃CN)₂.", "r²SCAN+rVV10": 1.2, "HSE06-D3(BJ)": 0.95, "rev-vdW-DF2": 0.78, "RPBE": 0.13, "ωB97M-V": 1.14}, {"member": "CO", "note": "[Ga's share of the crystal] + 2 CO → GaF₃(CO)₂.", "r²SCAN+rVV10": 1.92, "HSE06-D3(BJ)": 1.65, "rev-vdW-DF2": 1.43, "RPBE": 0.65, "ωB97M-V": 1.92}, {"member": "NH₃", "note": "[Ga's share of the crystal] + 2 NH₃ → GaF₃(NH₃)₂.", "r²SCAN+rVV10": 0.18, "HSE06-D3(BJ)": -0.04, "rev-vdW-DF2": -0.2, "RPBE": -0.79, "ωB97M-V": 0.14}, {"member": "NMe₃", "note": "[Ga's share of the crystal] + 2 NMe₃ → GaF₃(NMe₃)₂.", "r²SCAN+rVV10": -0.27, "HSE06-D3(BJ)": -0.32, "rev-vdW-DF2": -0.55, "RPBE": -0.63, "ωB97M-V": -0.32}, {"member": "N₂H₄", "note": "[Ga's share of the crystal] + 2 N₂H₄ → GaF₃(N₂H₄)₂.", "r²SCAN+rVV10": -0.03, "HSE06-D3(BJ)": -0.11, "rev-vdW-DF2": -0.35, "RPBE": -0.78, "ωB97M-V": 0.02}, {"member": "PEt₃", "note": "[Ga's share of the crystal] + 2 PEt₃ → GaF₃(PEt₃)₂.", "r²SCAN+rVV10": 0.1, "HSE06-D3(BJ)": -0.13, "rev-vdW-DF2": -0.27, "RPBE": -0.54, "ωB97M-V": 0.18}, {"member": "PMe₃", "note": "[Ga's share of the crystal] + 2 PMe₃ → GaF₃(PMe₃)₂.", "r²SCAN+rVV10": 0.29, "HSE06-D3(BJ)": 0.03, "rev-vdW-DF2": -0.11, "RPBE": -0.6, "ωB97M-V": 0.37}, {"member": "THF", "note": "[Ga's share of the crystal] + 2 THF → GaF₃(THF)₂.", "r²SCAN+rVV10": 0.53, "HSE06-D3(BJ)": 0.46, "rev-vdW-DF2": 0.23, "RPBE": 0.03, "ωB97M-V": 0.46}, {"member": "py", "note": "[Ga's share of the crystal] + 2 pyridine → GaF₃(py)₂.", "r²SCAN+rVV10": 0.13, "HSE06-D3(BJ)": -0.05, "rev-vdW-DF2": -0.24, "RPBE": -0.59, "ωB97M-V": 0.09}], "agreement": {"margin": 0.03, "all methods but RPBE": {"on_each_member's_sign": {"agree": 4, "disagree": 4, "too_close_to_tell": 1}, "on_each_pair's_order": {"agree": 32, "disagree": 2, "too_close_to_tell": 2}}, "all methods": {"on_each_member's_sign": {"agree": 3, "disagree": 4, "too_close_to_tell": 2}, "on_each_pair's_order": {"agree": 26, "disagree": 6, "too_close_to_tell": 4}}, "HSE06-D3(BJ) against r²SCAN+rVV10": {"on_each_member's_sign": {"agree": 4, "disagree": 3, "too_close_to_tell": 2}, "on_each_pair's_order": {"agree": 33, "disagree": 0, "too_close_to_tell": 3}, "mean_difference": -0.179, "mean_absolute_difference_as_percent_of_the_mean_size": 34.6, "mean_absolute_difference_in_changes_between_members_as_percent_of_their_mean_size": 13.7}, "rev-vdW-DF2 against r²SCAN+rVV10": {"on_each_member's_sign": {"agree": 4, "disagree": 4, "too_close_to_tell": 1}, "on_each_pair's_order": {"agree": 35, "disagree": 0, "too_close_to_tell": 1}, "mean_difference": -0.37, "mean_absolute_difference_as_percent_of_the_mean_size": 71.6, "mean_absolute_difference_in_changes_between_members_as_percent_of_their_mean_size": 10.2}, "ωB97M-V against r²SCAN+rVV10": {"on_each_member's_sign": {"agree": 8, "disagree": 0, "too_close_to_tell": 1}, "on_each_pair's_order": {"agree": 34, "disagree": 1, "too_close_to_tell": 1}, "mean_difference": -0.00556, "mean_absolute_difference_as_percent_of_the_mean_size": 10.1, "mean_absolute_difference_in_changes_between_members_as_percent_of_their_mean_size": 9.4}, "RPBE against r²SCAN+rVV10": {"on_each_member's_sign": {"agree": 3, "disagree": 4, "too_close_to_tell": 2}, "on_each_pair's_order": {"agree": 27, "disagree": 5, "too_close_to_tell": 4}, "mean_difference": -0.797, "mean_absolute_difference_as_percent_of_the_mean_size": 154.2, "mean_absolute_difference_in_changes_between_members_as_percent_of_their_mean_size": 45.9}}}]}